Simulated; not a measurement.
{"series": "Slip in zinc-blende ZnTe", "what_changes": "the fault or slip", "about": "These values are gathered from the members' own records, and the series may have further members that aren't given here. A pair of members is compared in the methods that have both. The methods disagree on it if two put it in opposite orders, each by more than any stated margin, and it's otherwise too close to tell if one is within that margin. Signs are counted likewise. A percentage is null where the mean size is within the margin. Agreement between methods doesn't show that they're right.", "quantities": [{"quantity": "the highest energy on the straight path, in mJ/m²", "methods_and_checks": ["r²SCAN relaxed a member in the DFT code, with plane waves and PAW, and any other functional is a single point on that structure, scaled to its own volume but for HSE06 and TASK. The energy of slip hasn't been checked against measurements."], "members": [{"member": "slip by 1/2[1 -1 0] on (1 1 0)", "r2SCAN": 865.0, "HSE06": 830.0, "PBEsol": 869.0, "LDA": 953.0}, {"member": "slip by 1/2[1 -1 0] on (1 1 1), in the glide set", "r2SCAN": 2024.0, "HSE06": 2023.0, "PBEsol": 2058.0, "LDA": 2214.0}, {"member": "slip by 1/2[1 -1 0] on (1 1 1), in the shuffle set", "r2SCAN": 772.0, "HSE06": 746.0, "PBEsol": 718.0, "LDA": 767.0}, {"member": "slip by 1/2[1 1 0] on (0 0 1)", "r2SCAN": 1510.0, "HSE06": 1477.0, "PBEsol": 1379.0, "LDA": 1465.0}, {"member": "slip by 1/6[1 1 -2] on (1 1 1), in the glide set", "r2SCAN": 616.0, "HSE06": 612.0, "PBEsol": 661.0, "LDA": 720.0}, {"member": "slip by 1/6[1 1 -2] on (1 1 1), in the glide set, beside an intrinsic fault, as in twinning", "r2SCAN": 627.0, "HSE06": 620.0, "PBEsol": 671.0, "LDA": 731.0}], "agreement": {"margin": 5.0, "all methods": {"on_each_member's_sign": {"agree": 6, "disagree": 0}, "on_each_pair's_order": {"agree": 15, "disagree": 0}}, "HSE06 against r2SCAN": {"on_each_member's_sign": {"agree": 6, "disagree": 0}, "on_each_pair's_order": {"agree": 15, "disagree": 0}, "mean_difference": -17.7, "mean_absolute_difference_as_percent_of_the_mean_size": 1.7, "mean_absolute_difference_in_changes_between_members_as_percent_of_their_mean_size": 2.8}, "PBEsol against r2SCAN": {"on_each_member's_sign": {"agree": 6, "disagree": 0}, "on_each_pair's_order": {"agree": 15, "disagree": 0}, "mean_difference": -9.67, "mean_absolute_difference_as_percent_of_the_mean_size": 4.9, "mean_absolute_difference_in_changes_between_members_as_percent_of_their_mean_size": 12.3}, "LDA against r2SCAN": {"on_each_member's_sign": {"agree": 6, "disagree": 0}, "on_each_pair's_order": {"agree": 15, "disagree": 0}, "mean_difference": 72.7, "mean_absolute_difference_as_percent_of_the_mean_size": 8.4, "mean_absolute_difference_in_changes_between_members_as_percent_of_their_mean_size": 15.5}}}, {"quantity": "the highest energy on the path that relaxes sideways, in mJ/m²", "methods_and_checks": ["r²SCAN relaxed a member in the DFT code, with plane waves and PAW, and any other functional is a single point on that structure, scaled to its own volume but for HSE06 and TASK. The energy of slip hasn't been checked against measurements."], "members": [{"member": "slip by 1/2[1 -1 0] on (1 1 0)", "r2SCAN": 610.0, "HSE06": 556.0, "PBEsol": 661.0, "LDA": 780.0}, {"member": "slip by 1/2[1 -1 0] on (1 1 1), in the glide set", "r2SCAN": 616.0, "HSE06": 612.0, "PBEsol": 661.0, "LDA": 720.0}, {"member": "slip by 1/2[1 -1 0] on (1 1 1), in the shuffle set", "r2SCAN": 688.0, "HSE06": 671.0, "PBEsol": 632.0, "LDA": 673.0}, {"member": "slip by 1/2[1 1 0] on (0 0 1)", "r2SCAN": 1391.0, "HSE06": 1358.0, "PBEsol": 1300.0, "LDA": 1397.0}], "agreement": {"margin": 5.0, "all methods": {"on_each_member's_sign": {"agree": 4, "disagree": 0}, "on_each_pair's_order": {"agree": 3, "disagree": 3}}, "HSE06 against r2SCAN": {"on_each_member's_sign": {"agree": 4, "disagree": 0}, "on_each_pair's_order": {"agree": 6, "disagree": 0}, "mean_difference": -27.0, "mean_absolute_difference_as_percent_of_the_mean_size": 3.3, "mean_absolute_difference_in_changes_between_members_as_percent_of_their_mean_size": 6.9}, "PBEsol against r2SCAN": {"on_each_member's_sign": {"agree": 4, "disagree": 0}, "on_each_pair's_order": {"agree": 3, "disagree": 2, "too_close_to_tell": 1}, "mean_difference": -12.8, "mean_absolute_difference_as_percent_of_the_mean_size": 7.4, "mean_absolute_difference_in_changes_between_members_as_percent_of_their_mean_size": 21.8}, "LDA against r2SCAN": {"on_each_member's_sign": {"agree": 4, "disagree": 0}, "on_each_pair's_order": {"agree": 3, "disagree": 3}, "mean_difference": 66.2, "mean_absolute_difference_as_percent_of_the_mean_size": 8.9, "mean_absolute_difference_in_changes_between_members_as_percent_of_their_mean_size": 27.0}}}]}